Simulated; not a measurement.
{"material": "P6₃/mmc V₂AlC(0001) on P2₁2₁2₁ BaGeO₃(001)", "family": "metals on semiconductors and insulators", "design": {"substrate": "BaGeO3", "film": "V2AlC", "fit": 1}, "method": "One abrupt interface between two stoichiometric slabs in vacuum, at 0 K, with the film strained to the substrate. Each crystal was relaxed beforehand in r²SCAN+rVV10 in VASP. The learned potential PET-MAD ranked its faces and endings, and with D3 chose the arrangement, and but for a ferromagnet set the film's thinning and inner displacements and each slab's far face, which DFT holds as they are. r²SCAN+rVV10 in our DFT code (PAW, 480 eV, dipole correction) relaxed up to 6 Å on each side of the interface, and the same atoms of each slab alone, for up to three pairs of endings. The values are those of the pair with the highest work of separation less what its two cuts cost in the potential. Band edges are those of the unstrained bulk crystals in HSE06, plus any spin–orbit shift from r²SCAN in VASP, lined up by the atoms' potentials in each slab's middle, and followed to the interface along any field there.", "check_against_measurements": {"summary": "The barriers were compared with published measurements on 249 pairs, whatever face was measured and with a pair's two barriers related by its measured gap, and were 0.45 eV off for electrons and 0.53 for holes (root mean square), with the largest misses on wide gaps. Their differences between two substrates under one metal beat predicting none, though for electrons only narrowly without the gaps of over 5 eV, but those between two metals on one substrate didn't: they were 0.44 eV off against 0.38, though 70% of those measured at 0.2 eV or more had the right sign. The works were compared with those of 62 pairs, mostly from liquid drops on ceramics or glass and then raised by 28% (the median by which the solid metals' calculated surface energies exceed their liquids' measured surface tensions), and were 0.76 J/m² too high on average, most of all on nitrides, SiC and diamond, and their differences were worse than predicting none (1.04 against 0.54 J/m²). The dipole is unchecked. Where two metals' barriers were calculated to differ by 0.65 eV or more, the measured difference was typically a third of that, so a ranking of metals is the calculation's, and may not hold in real contacts. The 25 electron barriers that were calculated at 0.6 eV or less, with 1.5 eV or more for holes, were 0.5 eV too low on average. About a fifth of the library was added after this comparison: most of its magnets, ordered alloys and semimetals, every crystal of over 24 atoms, and those with Pr, Nd or a noble gas. Eleven electron barriers with those metals, seven of them Cr's, were then 0.77 eV off, or 0.43 without Cr on BN, which was 2.2 eV too low. Three more were stopped unfinished.", "properties": {"electron barrier": {"bar": "missed, with an error in a change of substrate of 0.63 eV, against a bar of 0.40 and 1.31 for predicting no change", "least_change_taken_as_resolved": "0.65 eV"}, "hole barrier": {"bar": "missed, with an error in a change of substrate of 0.80 eV, against a bar of 0.40 and 1.71 for predicting no change", "least_change_taken_as_resolved": "0.8 eV"}}, "failed": {"a barrier's change between two metals on one substrate": "an error of 0.44 eV, against a bar of 0.40 and 0.38 for predicting no change", "work of separation": "an error in a change of 1.04 J/m², against a bar of 0.45 and 0.54 for predicting no change"}}, "warnings": ["Nothing tests whether the two crystals would react, or whether this interface could be grown. Other faces, endings or oxygen contents can give very different values."], "caution": "Some of these results are doubtful; see the notes after them.", "substrate": {"formula": "BaGeO3", "space_group": "P2_12_12_1", "lattice_lengths_A": [4.594, 5.7, 12.793], "face": "(001)", "cells_in_the_ending": 1, "outer_planes_before_relaxing": "O, Ba at 0.5 Å, GeO at 1.2 Å, O at 1.6 Å", "hse06_gap_eV": 5.51, "spin_orbit_coupling_included": true, "bare_ionisation_energy_eV": 6.62, "bare_electron_affinity_eV": 1.11}, "film": {"formula": "V2AlC", "space_group": "P6_3/mmc", "lattice_lengths_A": [2.88, 2.88, 13.097], "face": "(0001)", "cells_in_the_ending": 1, "outer_planes_before_relaxing": "V, C at 1.1 Å, V at 2.3 Å", "bare_work_function_eV": 4.94}, "fit": "15 cells of V₂AlC(0001) on 4 of BaGeO₃(001), with [4-510] along [110], in 104.7 Å² and 240 atoms; the film is strained by +1.8% and −4.5% in the plane and +0.9% along its normal", "values": {"electron_barrier_eV": 1.14, "hole_barrier_eV": 4.37, "work_of_separation_J_per_m2": 1.81, "shortest_distance_across_A": 1.9, "interface_dipole_eV": 2.69}, "standard_errors": {}, "definitions": {"electron_barrier_eV": "The substrate's conduction edge less the Fermi level.", "hole_barrier_eV": "The Fermi level less the substrate's valence edge.", "work_of_separation_J_per_m2": "The energy to part the interface into two relaxed slabs, with the film still strained.", "shortest_distance_across_A": "The shortest distance between an atom of the substrate and one of the film.", "interface_dipole_eV": "How far joining raises the film's levels against the substrate's, from where a common vacuum level puts them."}, "search": ["the learned potential PET-MAD, with D3's dispersion, relaxed 32 placings of 2 pairs of endings, and has a work of separation of 2.22 J/m² for this one", "BaGeO₃ ends, before relaxing and in one cell of its face, in O, Ba at 0.5 Å, GeO at 1.2 Å, O at 1.6 Å", "V₂AlC ends, before relaxing and in one cell of its face, in V, C at 1.1 Å, V at 2.3 Å"], "other_endings": ["in the same DFT with V₂AlC ending in Al, V at 2.1 Å, which ranks 1.18 J/m² behind: electron barrier 0.30 eV, hole barrier 5.20 eV, dipole +2.87 eV and work of separation 0.59 J/m²"], "bonding": "shortest distance across 1.90 Å (V–O, the film's atom first); contacts within 1.17 times their covalent radii and 0.7 Å of both atoms' shortest: V–O 12.4 per nm² at 1.90–2.36 Å, V–Ge 1.9 per nm² at 2.63–2.71 Å, V–Ba 1.9 per nm² at 3.36–3.61 Å", "structure": {"cell_A": [[4.594, 5.7, 0.0], [-9.187, 11.4, 0.0], [0.0, 0.0, 43.2]], "symbols": "O Ba O Ge O O Ge O Ba O O Ba O Ge O O Ge O Ba O O Ba O Ge O O Ge O Ba O O Ba O Ge O O Ge O Ba O O Ba O Ge O O Ge O Ba O O Ba O Ge O O Ge O Ba O O Ba O Ge O O Ge O Ba O O Ba O Ge O O Ge O Ba O O Ba O Ge O O Ge O Ba O O Ba O Ge O O Ge O Ba O O Ba O Ge O O Ge O Ba O O Ba O Ge O O Ge O Ba O Al V C V Al V C V Al V C V Al V C V Al V C V Al V C V Al V C V Al V C V Al V C V Al V C V Al V C V Al V C V Al V C V Al V C V Al V C V Al V C V Al V C V Al V C V Al V C V Al V C V Al V C V Al V C V Al V C V Al V C V Al V C V Al V C V Al V C V Al V C V Al V C V Al V C V", "substrate_atoms": 120, "positions_from_the_learned_potential_A": [[-3.52, 10.94, 6.51], [-1.29, 6.71, 6.91], [-3.52, 8.0, 7.44], [-3.81, 9.69, 7.62], [-1.01, 9.71, 7.96], [-3.31, 10.13, 9.32], [-1.53, 10.26, 9.59], [-1.24, 6.27, 9.67], [-3.6, 7.5, 10.39], [-1.19, 9.2, 10.89], [-3.42, 6.34, 12.77], [-1.04, 10.37, 13.24], [-3.4, 9.15, 13.9], [-3.11, 7.45, 14.05], [-1.32, 7.35, 14.36], [-3.62, 6.9, 15.69], [-0.81, 6.8, 16.01], [-1.1, 10.8, 16.16], [-3.34, 9.58, 16.81], [-1.13, 7.91, 17.29], [-3.65, 10.75, 19.55], [-1.19, 6.69, 19.53], [-3.45, 7.91, 19.99], [-3.87, 9.45, 20.65], [-0.57, 8.94, 21.12], [-2.97, 9.73, 22.24], [-1.22, 9.91, 22.45], [-0.91, 6.13, 22.14], [-3.38, 7.02, 22.6], [-1.03, 9.29, 24.14], [-8.11, 10.94, 6.51], [-1.29, 12.41, 6.91], [-3.52, 13.7, 7.44], [-3.81, 15.39, 7.62], [-5.61, 9.71, 7.96], [-7.91, 10.13, 9.32], [-6.13, 10.26, 9.59], [-1.24, 11.97, 9.67], [-3.6, 13.2, 10.39], [-5.78, 9.2, 10.89], [-3.42, 12.04, 12.77], [-5.63, 10.37, 13.24], [-3.4, 14.85, 13.9], [-3.11, 13.15, 14.05], [-5.92, 7.35, 14.36], [-3.62, 12.6, 15.69], [-5.4, 6.8, 16.01], [-5.69, 10.8, 16.16], [-3.34, 15.28, 16.81], [-5.72, 7.91, 17.29], [-8.19, 10.79, 19.76], [-1.17, 12.23, 19.43], [-3.23, 13.65, 20.03], [-3.66, 15.13, 20.82], [-5.35, 9.05, 21.54], [-7.63, 9.76, 22.47], [-5.88, 10.13, 23.03], [-0.94, 11.55, 22.06], [-3.28, 12.64, 22.57], [-5.16, 7.66, 24.4], [1.08, 5.24, 6.51], [-5.88, 12.41, 6.91], [1.07, 2.3, 7.44], [0.78, 3.98, 7.62], [-5.61, 15.41, 7.96], [1.28, 4.43, 9.32], [3.06, 4.56, 9.59], [-5.83, 11.97, 9.67], [1.0, 1.8, 10.39], [-5.78, 14.9, 10.89], [-8.02, 12.04, 12.77], [3.55, 4.67, 13.24], [1.2, 3.45, 13.9], [-7.7, 13.15, 14.05], [-5.92, 13.05, 14.36], [-8.21, 12.6, 15.69], [-5.4, 12.5, 16.01], [3.49, 5.1, 16.16], [1.26, 3.88, 16.81], [-5.72, 13.61, 17.29], [0.65, 4.88, 19.25], [-5.79, 12.45, 19.65], [1.08, 2.22, 20.14], [0.75, 3.85, 20.64], [-5.25, 14.58, 21.47], [1.93, 4.75, 21.64], [2.94, 3.8, 22.92], [-5.68, 11.7, 22.23], [-8.23, 12.5, 22.56], [-4.68, 13.73, 24.44], [-3.52, 5.24, 6.51], [3.3, 6.71, 6.91], [1.07, 8.0, 7.44], [0.78, 9.69, 7.62], [-1.01, 4.01, 7.96], [-3.31, 4.43, 9.32], [-1.53, 4.56, 9.59], [3.35, 6.27, 9.67], [1.0, 7.5, 10.39], [-1.19, 3.5, 10.89], [1.17, 6.34, 12.77], [-1.04, 4.67, 13.24], [1.2, 9.15, 13.9], [1.49, 7.45, 14.05], [-1.32, 1.65, 14.36], [0.98, 6.9, 15.69], [-0.81, 1.1, 16.01], [-1.1, 5.1, 16.16], [1.26, 9.58, 16.81], [-1.13, 2.21, 17.29], [-3.47, 4.99, 19.33], [3.35, 6.35, 19.3], [1.61, 7.92, 20.05], [1.1, 9.49, 20.55], [-0.48, 3.44, 21.91], [-3.0, 4.26, 22.2], [-1.26, 4.66, 23.1], [3.73, 5.29, 23.52], [1.41, 7.1, 22.61], [-1.2, 1.86, 24.43], [-8.51, 10.74, 36.69], [3.76, 5.69, 34.48], [-5.11, 15.45, 33.35], [-8.48, 10.77, 32.2], [3.79, 5.73, 30.04], [-8.5, 10.76, 27.84], [-5.12, 15.44, 26.63], [3.72, 5.75, 25.42], [-1.16, 1.62, 36.69], [1.92, 7.97, 34.48], [2.24, 6.33, 33.35], [-1.13, 1.65, 32.2], [1.95, 8.01, 30.04], [-1.11, 1.63, 27.91], [2.23, 6.32, 26.72], [2.0, 7.97, 25.68], [1.6, 2.0, 36.69], [0.08, 2.65, 34.48], [0.4, 1.01, 33.35], [1.63, 2.03, 32.2], [0.12, 2.69, 30.04], [1.63, 2.06, 27.86], [0.38, 1.0, 26.71], [0.04, 2.64, 25.65], [-2.99, 3.9, 36.69], [0.08, 10.25, 34.48], [0.4, 8.61, 33.35], [-2.96, 3.93, 32.2], [0.12, 10.29, 30.04], [-2.97, 3.94, 27.89], [0.38, 8.62, 26.74], [0.1, 10.21, 25.63], [-0.24, 4.28, 36.69], [-1.75, 4.93, 34.48], [-1.44, 3.29, 33.35], [-0.21, 4.31, 32.2], [-1.72, 4.97, 30.04], [-0.2, 4.32, 27.89], [-1.44, 3.32, 26.78], [-1.77, 4.97, 25.59], [2.52, 4.66, 36.69], [1.0, 5.31, 34.48], [1.32, 3.67, 33.35], [2.55, 4.69, 32.2], [1.04, 5.35, 30.04], [2.59, 4.68, 27.81], [1.33, 3.68, 26.72], [0.95, 5.29, 25.67], [-4.83, 6.18, 36.69], [-1.75, 12.53, 34.48], [-1.44, 10.89, 33.35], [-4.8, 6.21, 32.2], [-1.72, 12.57, 30.04], [-4.8, 6.17, 27.94], [-1.42, 10.88, 26.74], [-1.68, 12.57, 25.69], [-2.08, 6.56, 36.69], [-3.59, 7.21, 34.48], [-3.28, 5.57, 33.35], [-2.04, 6.59, 32.2], [-3.56, 7.25, 30.04], [-2.03, 6.61, 27.87], [-3.29, 5.58, 26.75], [-3.71, 7.23, 25.71], [0.68, 6.94, 36.69], [-0.83, 7.59, 34.48], [-0.52, 5.95, 33.35], [0.71, 6.97, 32.2], [-0.8, 7.63, 30.04], [0.71, 6.98, 27.87], [-0.53, 5.97, 26.73], [-0.85, 7.65, 25.58], [-6.67, 8.46, 36.69], [-3.59, 14.81, 34.48], [-3.28, 13.17, 33.35], [-6.64, 8.49, 32.2], [-3.56, 14.85, 30.04], [-6.67, 8.52, 27.91], [-3.28, 13.17, 26.76], [-3.61, 14.77, 25.62], [-3.91, 8.84, 36.69], [-5.43, 9.49, 34.48], [-5.11, 7.85, 33.35], [-3.88, 8.87, 32.2], [-5.4, 9.53, 30.04], [-3.86, 8.91, 27.89], [-5.14, 7.85, 26.91], [-5.42, 9.42, 25.52], [-1.16, 9.22, 36.69], [-2.67, 9.87, 34.48], [-2.36, 8.23, 33.35], [-1.13, 9.25, 32.2], [-2.64, 9.91, 30.04], [-1.13, 9.25, 27.91], [-2.36, 8.25, 26.71], [-2.6, 9.89, 25.59], [-5.75, 11.12, 36.69], [-7.27, 11.77, 34.48], [-6.95, 10.13, 33.35], [-5.72, 11.15, 32.2], [-7.23, 11.81, 30.04], [-5.69, 11.12, 27.87], [-6.93, 10.11, 26.73], [-7.26, 11.72, 25.71], [-2.99, 11.5, 36.69], [-4.51, 12.15, 34.48], [-4.19, 10.51, 33.35], [-2.96, 11.53, 32.2], [-4.48, 12.19, 30.04], [-2.98, 11.51, 27.87], [-4.19, 10.48, 26.67], [-4.51, 12.19, 25.63], [-4.83, 13.78, 36.69], [-6.35, 14.43, 34.48], [-6.03, 12.79, 33.35], [-4.8, 13.81, 32.2], [-6.31, 14.47, 30.04], [-4.83, 13.82, 27.89], [-6.04, 12.78, 26.75], [-6.34, 14.36, 25.47]], "relaxed_positions_A": [[-3.52, 10.94, 6.51], [-1.29, 6.71, 6.91], [-3.52, 8.0, 7.44], [-3.81, 9.69, 7.62], [-1.01, 9.71, 7.96], [-3.31, 10.13, 9.32], [-1.53, 10.26, 9.59], [-1.24, 6.27, 9.67], [-3.6, 7.5, 10.39], [-1.19, 9.2, 10.89], [-3.42, 6.34, 12.77], [-1.04, 10.37, 13.24], [-3.4, 9.15, 13.9], [-3.11, 7.45, 14.05], [-1.32, 7.35, 14.36], [-3.62, 6.9, 15.69], [-0.81, 6.8, 16.01], [-1.1, 10.8, 16.16], [-3.34, 9.58, 16.81], [-1.13, 7.91, 17.29], [-3.62, 10.75, 19.38], [-1.22, 6.66, 19.54], [-3.45, 7.93, 19.88], [-3.85, 9.48, 20.53], [-0.68, 8.97, 21.1], [-3.02, 9.81, 22.13], [-1.27, 9.97, 22.45], [-1.03, 6.04, 22.12], [-3.41, 7.1, 22.59], [-1.1, 9.35, 24.13], [-8.11, 10.94, 6.51], [-1.29, 12.41, 6.91], [-3.52, 13.7, 7.44], [-3.81, 15.39, 7.62], [-5.61, 9.71, 7.96], [-7.91, 10.13, 9.32], [-6.13, 10.26, 9.59], [-1.24, 11.97, 9.67], [-3.6, 13.2, 10.39], [-5.78, 9.2, 10.89], [-3.42, 12.04, 12.77], [-5.63, 10.37, 13.24], [-3.4, 14.85, 13.9], [-3.11, 13.15, 14.05], [-5.92, 7.35, 14.36], [-3.62, 12.6, 15.69], [-5.4, 6.8, 16.01], [-5.69, 10.8, 16.16], [-3.34, 15.28, 16.81], [-5.72, 7.91, 17.29], [-7.71, 10.71, 19.25], [-1.2, 12.29, 19.49], [-3.37, 13.65, 20.11], [-3.49, 15.32, 20.55], [-5.38, 9.12, 21.35], [-7.63, 9.86, 22.28], [-5.85, 10.13, 22.93], [-0.99, 11.62, 22.1], [-3.3, 12.79, 22.65], [-5.15, 7.63, 24.47], [1.08, 5.24, 6.51], [-5.88, 12.41, 6.91], [1.07, 2.3, 7.44], [0.78, 3.98, 7.62], [-5.61, 15.41, 7.96], [1.28, 4.43, 9.32], [3.06, 4.56, 9.59], [-5.83, 11.97, 9.67], [1.0, 1.8, 10.39], [-5.78, 14.9, 10.89], [-8.02, 12.04, 12.77], [3.55, 4.67, 13.24], [1.2, 3.45, 13.9], [-7.7, 13.15, 14.05], [-5.92, 13.05, 14.36], [-8.21, 12.6, 15.69], [-5.4, 12.5, 16.01], [3.49, 5.1, 16.16], [1.26, 3.88, 16.81], [-5.72, 13.61, 17.29], [0.33, 4.65, 19.18], [-5.75, 12.47, 19.64], [1.1, 2.16, 20.25], [0.56, 3.78, 20.65], [-5.22, 15.69, 20.86], [1.64, 4.78, 21.65], [3.04, 3.83, 22.48], [-5.64, 11.75, 22.22], [-8.25, 12.5, 22.7], [-4.76, 13.73, 24.58], [-3.52, 5.24, 6.51], [3.3, 6.71, 6.91], [1.07, 8.0, 7.44], [0.78, 9.69, 7.62], [-1.01, 4.01, 7.96], [-3.31, 4.43, 9.32], [-1.53, 4.56, 9.59], [3.35, 6.27, 9.67], [1.0, 7.5, 10.39], [-1.19, 3.5, 10.89], [1.17, 6.34, 12.77], [-1.04, 4.67, 13.24], [1.2, 9.15, 13.9], [1.49, 7.45, 14.05], [-1.32, 1.65, 14.36], [0.98, 6.9, 15.69], [-0.81, 1.1, 16.01], [-1.1, 5.1, 16.16], [1.26, 9.58, 16.81], [-1.13, 2.21, 17.29], [-3.56, 4.95, 19.3], [3.52, 6.5, 19.45], [1.48, 7.86, 20.01], [1.0, 9.44, 20.53], [-0.69, 3.29, 21.86], [-3.14, 4.24, 22.17], [-1.42, 4.56, 23.07], [3.49, 5.23, 23.59], [1.27, 7.08, 22.67], [-1.17, 1.82, 24.51], [-8.48, 10.73, 36.78], [3.79, 5.68, 34.57], [-5.09, 15.44, 33.44], [-8.45, 10.76, 32.29], [3.82, 5.72, 30.13], [-8.49, 10.75, 27.96], [-5.12, 15.43, 26.78], [3.72, 5.68, 25.46], [-1.13, 1.61, 36.78], [1.95, 7.96, 34.57], [2.26, 6.32, 33.44], [-1.1, 1.64, 32.29], [1.98, 8.0, 30.13], [-1.12, 1.62, 27.96], [2.24, 6.29, 26.79], [2.01, 7.92, 25.75], [1.63, 1.99, 36.78], [0.11, 2.64, 34.57], [0.43, 1.0, 33.44], [1.66, 2.02, 32.29], [0.14, 2.68, 30.13], [1.63, 2.02, 27.98], [0.39, 0.97, 26.82], [0.09, 2.59, 25.75], [-2.97, 3.89, 36.78], [0.11, 10.24, 34.57], [0.43, 8.6, 33.44], [-2.94, 3.92, 32.29], [0.14, 10.28, 30.13], [-2.97, 3.92, 27.95], [0.4, 8.59, 26.81], [0.11, 10.16, 25.68], [-0.21, 4.27, 36.78], [-1.73, 4.92, 34.57], [-1.41, 3.28, 33.44], [-0.18, 4.3, 32.29], [-1.69, 4.96, 30.13], [-0.21, 4.3, 27.97], [-1.43, 3.3, 26.83], [-1.76, 4.93, 25.65], [2.55, 4.65, 36.78], [1.03, 5.3, 34.57], [1.35, 3.66, 33.44], [2.58, 4.68, 32.29], [1.06, 5.34, 30.13], [2.59, 4.68, 27.92], [1.33, 3.65, 26.86], [0.98, 5.23, 25.76], [-4.8, 6.17, 36.78], [-1.73, 12.52, 34.57], [-1.41, 10.88, 33.44], [-4.77, 6.2, 32.29], [-1.69, 12.56, 30.13], [-4.78, 6.15, 27.99], [-1.41, 10.87, 26.79], [-1.7, 12.55, 25.76], [-2.05, 6.55, 36.78], [-3.56, 7.2, 34.57], [-3.25, 5.56, 33.44], [-2.02, 6.58, 32.29], [-3.53, 7.24, 30.13], [-2.04, 6.58, 27.93], [-3.28, 5.55, 26.8], [-3.7, 7.2, 25.75], [0.71, 6.93, 36.78], [-0.81, 7.58, 34.57], [-0.49, 5.94, 33.44], [0.74, 6.96, 32.29], [-0.77, 7.62, 30.13], [0.71, 6.96, 27.94], [-0.52, 5.93, 26.79], [-0.82, 7.59, 25.68], [-6.64, 8.45, 36.78], [-3.56, 14.8, 34.57], [-3.25, 13.16, 33.44], [-6.61, 8.48, 32.29], [-3.53, 14.84, 30.13], [-6.64, 8.49, 27.98], [-3.27, 13.15, 26.86], [-3.62, 14.77, 25.74], [-3.88, 8.83, 36.78], [-5.4, 9.48, 34.57], [-5.09, 7.84, 33.44], [-3.85, 8.86, 32.29], [-5.37, 9.52, 30.13], [-3.84, 8.88, 27.96], [-5.12, 7.84, 26.96], [-5.43, 9.42, 25.52], [-1.13, 9.21, 36.78], [-2.64, 9.86, 34.57], [-2.33, 8.22, 33.44], [-1.1, 9.24, 32.29], [-2.61, 9.9, 30.13], [-1.12, 9.23, 27.96], [-2.35, 8.22, 26.76], [-2.62, 9.87, 25.67], [-5.72, 11.11, 36.78], [-7.24, 11.76, 34.57], [-6.92, 10.12, 33.44], [-5.69, 11.14, 32.29], [-7.21, 11.8, 30.13], [-5.68, 11.11, 27.96], [-6.91, 10.09, 26.84], [-7.28, 11.67, 25.81], [-2.97, 11.49, 36.78], [-4.48, 12.14, 34.57], [-4.17, 10.5, 33.44], [-2.94, 11.52, 32.29], [-4.45, 12.18, 30.13], [-2.95, 11.49, 27.94], [-4.18, 10.45, 26.75], [-4.52, 12.16, 25.74], [-4.8, 13.77, 36.78], [-6.32, 14.42, 34.57], [-6.0, 12.78, 33.44], [-4.77, 13.8, 32.29], [-6.29, 14.46, 30.13], [-4.8, 13.79, 27.99], [-6.04, 12.75, 26.86], [-6.32, 14.33, 25.7]], "largest_force_eV_per_A": 0.054}, "notes_on_the_results": {"known_limit": "The crystals have begun to react or mix, which the values include, where atoms have lost at least half of their shortest bonds to their own crystal and are bonded to the other: 3 O of BaGeO₃ (from Ge to V). Against measurements of liquid metals on crystals with a gap, this method's works of separation did worse than predicting no change. They are those of ideal, clean faces, and can be many times the measured ones, above all on diamond, SiC and nitrides. Where a line on other endings gives only their values, their warnings weren't printed. Such an ending may have a field, charge in its bands, next to no gap or rearranged atoms, as about half of those in a test of junctions did.", "warnings": ["The interface has rearranged, moving an atom of O in BaGeO₃ by 1.9 Å. The work includes that, and another search could end elsewhere."]}, "run_times": ["structure search with the learned potential PET-MAD and D3 (240 atoms): 792 s on 16 vCPUs (AMD EPYC).", "r²SCAN+rVV10 potentials and edges of a bulk crystal in our DFT code (20 atoms): 19 s on 16 vCPUs (AMD EPYC).", "HSE06 band edges of a bulk crystal in our DFT code (20 atoms): 12 s on 60 vCPUs (AMD EPYC).", "r²SCAN+rVV10 relaxation of a slab in our DFT code, 5 runs (120 to 240 atoms): 80 to 1,809 s each on 16 vCPUs (AMD EPYC, Intel Xeon).", "r²SCAN+rVV10 single point of a slab in our DFT code, 2 runs (240 atoms): 359 to 558 s each on 60 vCPUs (AMD EPYC).", "r²SCAN+rVV10 single point of a slab in our DFT code, 3 runs (120 atoms): 93 to 122 s each on 16 vCPUs (AMD EPYC)."]}